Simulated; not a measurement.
{"film": "amorphous Ga–Zn oxide (Ga:Zn = 1:5)", "defect": "one added F", "series": "Added F atoms in amorphous Ga–Zn oxide (Ga:Zn = 1:5), from site to site", "method": "Plane-wave PAW DFT in our DFT code, at the one k-point (¼, ¼, ¼) and at the film's own fixed lattice. r²SCAN found the structures, with the middle of a smooth cutoff at 330 eV in the searches and then at 540 eV. HSE06, DD-PBE0 and HISS are single points at those structures, at 510 eV. DD-PBE0 has 1/ε∞ = 0.288 of exact exchange, by the film's calculated ε∞, and HISS is a double range-separated hybrid. An even number of electrons was relaxed without spin, and then tested for a lower magnetic state in r²SCAN, but not in the hybrids. \"HSE06, relaxed\" is no single point, but has each structure converged again in HSE06. At each charge DFT relaxed starting structures about the site. Where a first round of those gave a form of the wanted sort, with an even number of electrons, a learned potential proposed more. The lowest form of that sort was taken, which needn't be the lowest in the cell. Where hops were searched, it then settled, step by step, into any lower minimum that it reaches with its charge kept, either over less than 0.2 eV or, if that minimum is no hop away, by a way no higher than its lowest hop. The film wasn't annealed about it. Only the ion F⁻ was searched, between the film's atoms or in the place of an O that it pushes out. The first starts lay within about 3.5 Å of the chosen O, and were followed wherever they relaxed to. A hop moves the defect by over 1.5 Å, or changes which anions are bonded to each other. It keeps its charge all the way, and in r²SCAN has a barrier back of at least 0.15 eV. Ways on which the charge leaves for a band weren't aimed at, and don't count. A move of under 2.5 Å counts only if the ion both loses a metal and gains one. Changing places with an O was hardly searched. A hop may only cross the void that it's in, and leaving that can take several times as much, so the lowest doesn't show how mobile it is. A hop's barrier is r²SCAN's highest saddle over the start, with no zero-point energy or correction for images. Where it has several, those within 0.1 eV of that one were tested too, and some lower ones, as where its prefactor is large. Its rate adds the waiting time over any of them that lengthens the wait by a quarter or more in some method. An untested one may still be the slowest. A rate is along that one way, and counts no time in any minimum but the start. A hop's end may fall further. A single hop may be undone, so these aren't the activation energies of diffusion. Climbing-image nudged elastic bands (NEBs) ran towards the likeliest neighbouring minima. A saddle was sought at each hump, and any that converged was relaxed down both sides, until saddles, or NEBs with no hump, joined the two ends, or a few rounds had run. The lowest hops found are given, with each sort of end in turn. Rates are from harmonic transition-state theory with quantum modes and no thermal expansion, times Skodje and Truhlar's tunnelling factor for a parabolic barrier. A prefactor is one saddle's rate divided by exp(−barrier/kT), so it includes the zero-point energy, which the barrier leaves out. Every method's rate has r²SCAN's prefactor, in which any other mode within 15 cm⁻¹ of zero counts as 15. The modes are the whole cell's, at the lower cutoff. Structures and charges are r²SCAN's. A way that was still unjoined after a few rounds of NEBs was dropped, unless those put it under every joined hop, in which case more were run. In, Ga and Zn count as bonded to O, F or N within 2.65, 2.35 and 2.5 Å, and to Cl within 0.35 more. Two anions are bonded within 2.1 Å, or 2.3 with Cl. A metal's count of O leaves out an added O₂. Its bond to O is broken or made if it passes that length by 0.15 Å on both sides.", "film's_making": "The film is modelled by 7 cubic, periodic and stoichiometric cells of 150 atoms, with no surface and no hydrogen of their own. A learned potential cooled each from a melt, at 30 K/ps from 1,900 to 700 K, at no pressure. Most compositions were cooled more slowly, but those like this one then tend to crystallise. 1 more of this film's cells was dropped for beginning to crystallise. r²SCAN relaxed the cells to zero pressure, though a cube keeps a shear stress of about 1 GPa, and aged them: it put a vacancy (neutral, and +2) or a proton at each O, or a hydride beside each metal atom, relaxed, undid that and relaxed again, and kept any form that was over 0.04 eV lower with no O–O or metal–metal bond. A wider search can still find lower ones. A sputtered or ALD film isn't made so, and its structure may differ.", "known_errors": "At 14 sites of seven such defects in two compositions, r²SCAN's search was repeated with about twice the starts and paths. Two, of F and Cl in an O's place, found lower starts and hadn't ended. Of the others' 14 lowest barriers, eight stayed within 0.05 eV, and six fell, by 3 to 23%, so a lower hop is often missed. Converged again in cells four times as large, in r²SCAN at the lower cutoff, 13 barriers moved by 0.06 eV (root mean square; 4% of their mean), and one of them by about 20%. Another, which moves 26 atoms, didn't converge there. At the same structures, 94 r²SCAN barriers, none of them O₂'s, differed in VASP by 0.05 eV (root mean square; 4% of their mean), and the oxide ion's by 9%. Against the RPA at the same structures, 131 barriers of F, Cl, N₂ and the oxide ion differed by 8% in r²SCAN, 4% in HSE06, 5% in DD-PBE0 and 14% in HISS (root mean squares, over their mean of 1.3 eV). These defects' prefactors weren't tested, and nor was the harmonic approximation.", "lab_check": "We know of no measured barrier or rate that is surely this defect's, so these values are unchecked.", "cell": {"atoms": "Ga12 Zn60 O78", "side_Å": 12.24, "film's_density_g/cm³": 5.27}, "site": "cell 6, site 100, an O that was chosen at random, apart from its cell's others", "charges": [{"charge": "−1", "start": {"it_is": "a fluoride ion", "its_anions": [{"atom": "F", "its_metals_(and_how_many_O_each_has)": "Zn at 2.08 Å (3 O), Zn at 2.10 Å (4 O)", "Bader_charge_e": -0.81}]}, "search": "21 relaxations at neighbouring places, 31 NEBs and 27 saddles, some of which may be the same", "hops": [{"hop": "F moves to another place", "its_move_Å": 3.08, "its_metals": {"kept": "none", "lost": "Zn2", "gained": "GaZn2"}, "saddles_on_the_way": 1, "film's_change": {"furthest_move": "F by 3.08 Å", "move_over_0.5_Å": "1 F, 1 Zn and 3 O", "bonds_made": "1 Zn–O"}, "saddle": {"its_unstable_mode_moves_most": "F", "its_anions": [{"atom": "F", "its_metals_(and_how_many_O_each_has)": "Ga at 1.95 Å (4 O), Zn at 2.06 Å (4 O)", "Bader_charge_e": -0.8}], "atoms_within_3.5_Å_of_the_moving_F_xyz": "F 0.00 0.00 0.00; Ga -1.33 -1.39 -0.29; Zn -0.97 1.11 1.44; O 0.21 -2.05 -1.25; O -2.39 -0.22 0.79; O -0.93 2.36 -0.08; O 2.55 -0.47 0.41; Zn 0.59 -0.76 -2.68; Zn 2.58 0.90 -0.91; Zn -1.46 1.71 -1.85; Zn 1.92 -2.25 -0.27; O 0.58 1.19 2.73; Zn 2.30 0.26 2.17; O -1.44 -2.82 0.84; O -1.11 0.18 -3.18", "imaginary_wavenumber_cm⁻¹": 74}, "end": {"it_is": "a fluoride ion", "its_anions": [{"atom": "F", "its_metals_(and_how_many_O_each_has)": "Ga at 2.01 Å (4 O), Zn at 2.04 Å (4 O), Zn at 2.21 Å (4 O)", "Bader_charge_e": -0.8}]}, "end_over_the_start_eV": {"r²SCAN": 0.82, "HSE06": 0.87, "DD-PBE0": 0.86, "HISS": 0.87, "HSE06, relaxed": 0.87}, "barrier_eV": {"r²SCAN": 1.02, "HSE06": 1.06, "DD-PBE0": 1.06, "HISS": 1.11, "HSE06, relaxed": 1.06}, "barrier's_range_across_methods": {"eV": 0.09, "percent_of_their_mean": 9}, "zero-point_change_eV": 0.02, "rates": {"100 °C": {"prefactor_THz": 1.0, "log10_of_the_rate_per_second": {"r²SCAN": -1.7, "HSE06": -2.4, "DD-PBE0": -2.4, "HISS": -3.0, "HSE06, relaxed": -2.3}, "range_in_decades": 1.3}, "250 °C": {"prefactor_THz": 1.1, "log10_of_the_rate_per_second": {"r²SCAN": 2.2, "HSE06": 1.8, "DD-PBE0": 1.8, "HISS": 1.4, "HSE06, relaxed": 1.8}, "range_in_decades": 0.9}, "400 °C": {"prefactor_THz": 1.1, "log10_of_the_rate_per_second": {"r²SCAN": 4.4, "HSE06": 4.1, "DD-PBE0": 4.1, "HISS": 3.7, "HSE06, relaxed": 4.1}, "range_in_decades": 0.7}}}, {"hop": "F moves to another place", "its_move_Å": 4.86, "its_metals": {"kept": "Zn", "lost": "Zn", "gained": "Zn2"}, "saddles_on_the_way": 5, "film's_change": {"furthest_move": "F by 4.86 Å", "move_over_0.5_Å": "1 F, 4 O and 3 Zn", "bonds_broken": "3 Zn–O", "bonds_made": "4 Zn–O"}, "saddle": {"its_unstable_mode_moves_most": "F", "its_anions": [{"atom": "F", "its_metals_(and_how_many_O_each_has)": "Ga at 1.92 Å (4 O), Zn at 1.93 Å (3 O), Zn at 2.40 Å (5 O), Zn at 2.47 Å (4 O)", "Bader_charge_e": -0.81}], "atoms_within_3.5_Å_of_the_moving_F_xyz": "F 0.00 0.00 0.00; Ga -1.61 0.20 1.03; Zn 1.63 0.10 -1.03; Zn 1.15 -0.74 1.97; O -2.27 -0.85 -0.40; Zn -1.36 -0.31 -2.03; O -0.32 0.50 2.42; O 0.37 0.36 -2.53; O 2.48 0.14 0.84; O -2.45 1.79 0.63; O 2.25 -1.68 -1.36; O -0.01 -2.31 2.10; O 0.04 3.14 -1.17", "imaginary_wavenumber_cm⁻¹": 108}, "end": {"it_is": "a fluoride ion", "its_anions": [{"atom": "F", "its_metals_(and_how_many_O_each_has)": "Zn at 2.02 Å (4 O), Zn at 2.09 Å (4 O), Zn at 2.39 Å (4 O)", "Bader_charge_e": -0.82}]}, "end_over_the_start_eV": {"r²SCAN": 0.42, "HSE06": 0.42, "DD-PBE0": 0.41, "HISS": 0.4, "HSE06, relaxed": 0.41}, "barrier_eV": {"r²SCAN": 1.27, "HSE06": 1.36, "DD-PBE0": 1.38, "HISS": 1.49, "HSE06, relaxed": 1.36}, "barrier's_range_across_methods": {"eV": 0.23, "percent_of_their_mean": 16}, "zero-point_change_eV": -0.01, "rates": {"100 °C": {"prefactor_THz": 1.7, "log10_of_the_rate_per_second": {"r²SCAN": -4.9, "HSE06": -6.2, "DD-PBE0": -6.5, "HISS": -8.0, "HSE06, relaxed": -6.1}, "range_in_decades": 3.0}, "250 °C": {"prefactor_THz": 1.5, "log10_of_the_rate_per_second": {"r²SCAN": 0.0, "HSE06": -0.9, "DD-PBE0": -1.1, "HISS": -2.2, "HSE06, relaxed": -0.9}, "range_in_decades": 2.2}, "400 °C": {"prefactor_THz": 1.5, "log10_of_the_rate_per_second": {"r²SCAN": 2.7, "HSE06": 2.0, "DD-PBE0": 1.8, "HISS": 1.0, "HSE06, relaxed": 2.0}, "range_in_decades": 1.7}}}], "barriers_of_the_other_hops_that_were_found,_in_r²SCAN_at_the_lower_cutoff_eV": [1.45, 1.84, 2.0, 2.02, 2.12], "notes": ["r²SCAN's search also met a minimum 0.19 eV under the start, with the defect 2.4 Å away and 13 of the atoms moved by over 0.5 Å. That may be a gain of the film's own."]}], "note_on_the_runs": "A run of rough relaxations has up to four, with the time of all and the steps of the longest.", "run_times": ["rough r²SCAN relaxations of a search, in our DFT code, 6 runs (151 atoms): 123 to 1,769 s each on 4 vCPUs (AMD EPYC, Intel Xeon).", "rough r²SCAN bands, with their saddles and descents, in our DFT code, 31 runs (151 atoms): 175 to 4,714 s each on 4 vCPUs (AMD EPYC, AMD EPYC 9755, Intel Xeon).", "r²SCAN saddle search and single point, in our DFT code, 2 runs (151 atoms): 294 to 341 s each on 8 vCPUs (AMD EPYC 9755, Intel Xeon 6975P-C).", "single points in HSE06, DD-PBE0, HISS, with the search for lower states, in our DFT code, 4 runs (151 atoms): 35 to 39 s each on one H100.", "HSE06 saddle search and single point, in our DFT code, 2 runs (151 atoms): 21 s each on one H100.", "r²SCAN relaxation and single point, in our DFT code, 2 runs (151 atoms): 186 to 192 s each on 8 vCPUs (AMD EPYC 9755, Intel Xeon 6975P-C).", "HSE06 relaxation and single point, in our DFT code, 2 runs (151 atoms): 20 s each on one H100.", "the whole cell's rough r²SCAN force constants, by finite differences, in our DFT code, 3 runs (151 atoms): 155 to 164 s each on one H100."]}